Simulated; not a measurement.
{"material": "Pnma LaYO₃(100) on F-43m ZnSe(100)", "family": "junctions of semiconductors and insulators", "design": {"substrate": "ZnSe", "film": "LaYO3", "fit": 1}, "method": "One abrupt interface between two stoichiometric slabs in vacuum, at 0 K, with the film strained to the substrate. Indices are on the axes of each space group's standard setting. Each crystal was relaxed beforehand in r²SCAN+rVV10 in VASP. The learned potential PET-MAD ranked its faces and endings, and with D3 chose the arrangement, and but for magnetic metals and some other magnets set the film's thinning and inner displacements and each slab's far face, which DFT holds as they are. r²SCAN+rVV10 in our DFT code (PAW, 480 eV, dipole correction) relaxed up to 6 Å on each side of the interface, and the same atoms of each slab alone, for up to three pairs of endings. The values are those of the pair with the highest work of separation less the cost of its two cuts, which is the potential's less what the bare slabs gain in DFT. Band edges are those of the unstrained bulk crystals in HSE06, plus any spin–orbit shift from r²SCAN in VASP, lined up by the atoms' potentials in each slab's middle, and followed to the interface along any field there.", "check_against_measurements": {"summary": "The valence offsets were compared with published measurements on 103 pairs, whatever face was measured, and the conduction offsets on 40, many of them derived from measured gaps. They were 0.91 and 0.93 eV off (root mean square). Half of the valence offsets were within 0.38 eV, but 19 missed by over 1 eV, and the worst by 3.9 eV. Sorted afterwards, those with a face that is said to be made neutral by a partly filled plane, or with a warning of a field, did no better than predicting no change, and those with a gap of over 6 eV were about 1.2 eV off. The work and the dipole are unchecked. About a fifth of the library was added after this comparison: most of its magnets, ordered alloys and semimetals, every crystal of over 24 atoms, and those with Pr, Nd or a noble gas.", "properties": {"valence offset": {"bar": "missed, with a mean error in a change of 0.92 eV, against a bar of 0.35 and 1.76 for predicting no change", "least_change_taken_as_resolved": "0.95 eV"}, "conduction offset": {"bar": "missed, with a mean error in a change of 0.70 eV, against a bar of 0.35 and 1.42 for predicting no change", "least_change_taken_as_resolved": "0.95 eV"}}}, "known_limit": "Our DFT code often warns that a k-mesh, which is shifted off Γ, lacks the crystal's symmetry. For 107 bulk crystals with that warning, the HSE06 gaps were within 0.1 eV of VASP's. Its effect on the slabs is untested.", "warnings": ["Nothing tests how far the two crystals would react in time, or whether this interface could be grown. Other faces, endings or oxygen contents can give very different values."], "caution": "Some of these results are doubtful; see the notes after them.", "substrate": {"formula": "ZnSe", "space_group": "F-43m", "lattice_lengths_A": [5.645, 5.645, 5.645], "face": "(100)", "cells_in_the_ending": 2, "outer_planes_before_relaxing": "Zn, Se₂ at 1.4 Å, Zn₂ at 2.8 Å", "on_the_relaxed_bare_face": "each element's outermost atom lies at a depth of 0.0 Å for Zn and 0.1 Å for Se", "hse06_gap_eV": 2.34, "r2scan_rvv10_gap_without_spin_orbit_coupling_eV": 1.87, "spin_orbit_coupling_included": true, "bare_ionisation_energy_eV": 5.85, "bare_electron_affinity_eV": 3.51}, "film": {"formula": "LaYO3", "space_group": "Pnma", "lattice_lengths_A": [6.075, 8.487, 5.868], "face": "(100)", "cells_in_the_ending": 1, "outer_planes_before_relaxing": "O₂, LaO at 0.8 Å, Y₂ at 1.2 Å, LaO at 1.5 Å", "on_the_relaxed_bare_face": "each element's outermost atom lies at a depth of 0.0 Å for O, 0.6 Å for La and 0.8 Å for Y", "note": "The lattice lengths are the unstrained crystal's, and the bare levels the strained film's.", "hse06_gap_eV": 6.36, "r2scan_rvv10_gap_without_spin_orbit_coupling_eV": 4.99, "spin_orbit_coupling_included": true, "bare_ionisation_energy_eV": 6.57, "bare_electron_affinity_eV": 0.21}, "fit": "2 cells of LaYO₃(100) on 6 of ZnSe(100), with [001] along [001], in 95.6 Å² and 204 atoms; the film is strained by −0.2% and −3.8% in the plane and +1.8% along its normal", "values": {"valence_offset_eV": -2.09, "conduction_offset_eV": 1.93, "work_of_separation_J_per_m2": 0.92, "shortest_distance_across_A": 1.93, "interface_dipole_eV": -1.37, "alignment": "straddling (type I), with the lower conduction edge in ZnSe and the higher valence edge in ZnSe"}, "standard_errors": {}, "definitions": {"valence_offset_eV": "The film's valence edge less the substrate's.", "conduction_offset_eV": "The film's conduction edge less the substrate's.", "work_of_separation_J_per_m2": "The energy to part the interface into two relaxed slabs, with the film still strained.", "shortest_distance_across_A": "The shortest distance between an atom of the substrate and one of the film.", "interface_dipole_eV": "How far joining raises the film's levels against the substrate's, from where a common vacuum level puts them."}, "search": ["the learned potential PET-MAD, with D3's dispersion, relaxed 32 placings of 2 pairs of endings, and has a work of separation of 0.99 J/m² for this one", "ZnSe(100) is made neutral by a partly filled outer plane, and ends, before relaxing and in 2 cells of its face, in Zn, Se₂ at 1.4 Å, Zn₂ at 2.8 Å", "LaYO₃ ends, before relaxing and in one cell of its face, in O₂, LaO at 0.8 Å, Y₂ at 1.2 Å, LaO at 1.5 Å"], "other_endings": ["in the same DFT with ZnSe ending in Se, Zn₂ at 1.4 Å, Se₂ at 2.8 Å, which ranks 0.57 J/m² behind: valence offset −0.11 eV, conduction offset +3.90 eV, dipole −0.78 eV and work of separation 0.64 J/m², with a bare ionisation energy of 7.24 eV for ZnSe and O–Zn nearest across (its joined cell's furthest atom, of Zn, moved 1.43 Å; less sure, for a rearranged joined cell)"], "bonding": "shortest distance across 1.93 Å (O–Zn, the film's atom first); contacts within 1.17 times their covalent radii and 0.7 Å of both atoms' shortest: O–Zn 3.1 per nm² at 1.93–1.94 Å, La–Se 4.2 per nm² at 3.21–3.80 Å, Y–Se 2.1 per nm² at 3.32–3.37 Å", "structure": {"cell_A": [[3.991, 3.991, 0.0], [-11.974, 11.974, 0.0], [0.0, 0.0, 50.4]], "symbols": "Zn Se Se Zn Zn Se Se Zn Zn Se Se Zn Zn Se Se Zn Zn Se Se Zn Zn Se Se Zn Zn Se Se Zn Zn Se Se Zn Zn Se Se Zn Zn Se Se Zn Zn Se Se Zn Zn Se Se Zn Zn Se Se Zn Zn Se Se Zn Zn Se Se Zn Zn Se Se Zn Zn Se Se Zn Zn Se Se Zn Zn Se Se Zn Zn Se Se Zn Zn Se Se Zn O O O La Y Y La O O O O O O La Y Y La O O O O O O La Y Y La O O O O O O La Y Y La O O O O O O La Y Y La O O O O O O La Y Y La O O O O O O La Y Y La O O O O O O La Y Y La O O O O O O La Y Y La O O O O O O La Y Y La O O O O O O La Y Y La O O O O O O La Y Y La O O O", "substrate_atoms": 84, "positions_from_the_learned_potential_A": [[1.99, 2.0, 6.85], [-0.25, 2.0, 6.98], [0.24, 5.99, 6.97], [-0.0, 7.98, 8.44], [-0.0, 3.99, 8.44], [1.99, 3.98, 9.87], [-2.0, 4.0, 9.87], [2.0, 2.0, 11.28], [2.0, 5.99, 11.28], [-0.0, 2.0, 12.69], [-0.0, 5.99, 12.69], [-3.99, 3.99, 14.1], [0.0, 3.99, 14.1], [2.0, 3.99, 15.51], [-2.0, 3.99, 15.51], [-2.0, 5.99, 16.93], [-2.0, 2.0, 16.93], [0.0, 2.0, 18.34], [0.0, 5.99, 18.34], [-3.97, 3.99, 19.76], [0.04, 3.99, 19.76], [2.02, 3.95, 21.23], [-1.95, 4.03, 21.17], [-2.0, 6.03, 22.59], [-1.92, 2.01, 22.56], [0.0, 1.9, 24.07], [0.06, 6.37, 23.96], [-0.24, 4.16, 24.65], [-2.0, 5.99, 6.85], [-4.24, 5.99, 6.98], [-3.75, 9.98, 6.97], [-4.0, 11.97, 8.44], [-4.0, 7.98, 8.44], [-2.0, 7.97, 9.87], [-5.99, 7.99, 9.87], [-2.0, 5.99, 11.28], [-2.0, 9.98, 11.28], [-3.99, 5.99, 12.69], [-3.99, 9.98, 12.69], [-7.98, 7.98, 14.1], [-3.99, 7.98, 14.1], [-2.0, 7.98, 15.51], [-5.99, 7.98, 15.51], [-5.99, 9.98, 16.93], [-5.99, 5.99, 16.93], [-3.99, 5.99, 18.34], [-3.99, 9.98, 18.34], [-4.02, 11.97, 19.73], [-3.97, 7.98, 19.71], [-2.01, 7.98, 21.14], [-5.97, 7.93, 21.07], [-5.99, 9.91, 22.44], [-2.04, 9.98, 22.53], [-4.06, 5.83, 24.07], [-4.06, 10.27, 23.89], [-4.16, 8.1, 24.57], [-5.99, 9.99, 6.85], [-8.23, 9.98, 6.98], [-7.75, 13.97, 6.97], [3.99, 3.99, 8.44], [-7.99, 11.98, 8.44], [-5.99, 11.96, 9.87], [-9.98, 11.99, 9.87], [-5.99, 9.98, 11.28], [-5.99, 13.97, 11.28], [-7.98, 9.98, 12.69], [-7.98, 13.97, 12.69], [-11.97, 11.97, 14.1], [-7.98, 11.97, 14.1], [-5.99, 11.97, 15.51], [-9.98, 11.97, 15.51], [-9.98, 13.97, 16.93], [-5.99, 13.97, 16.93], [-7.98, 9.98, 18.34], [-7.98, 13.97, 18.34], [-0.0, 0.0, 19.77], [-8.03, 11.98, 19.72], [-6.04, 11.96, 21.1], [-9.97, 12.0, 21.2], [-9.93, 13.94, 22.73], [-9.94, 9.97, 22.51], [-8.0, 9.57, 23.9], [-7.81, 13.94, 24.13], [-7.27, 11.66, 24.57], [-2.99, 3.16, 43.55], [-5.8, 5.97, 43.54], [-2.35, 6.61, 43.06], [-0.92, 2.05, 42.96], [-3.26, 8.57, 42.66], [-0.39, 5.71, 42.66], [-3.91, 5.05, 42.51], [1.49, 4.46, 42.52], [-1.12, 3.94, 41.46], [0.96, 1.86, 41.46], [-0.09, 6.67, 40.78], [-2.3, 8.88, 40.78], [-3.39, 5.58, 40.06], [0.98, 3.96, 40.01], [-5.38, 6.57, 39.64], [-2.4, 3.58, 39.65], [-1.84, 7.13, 39.25], [-1.41, 1.57, 39.31], [-0.74, 4.38, 38.42], [1.42, 2.24, 38.43], [0.41, 7.24, 37.75], [-1.73, 9.37, 37.74], [-2.42, 6.54, 36.91], [-0.83, 2.15, 36.89], [-3.41, 8.55, 36.54], [-0.41, 5.56, 36.54], [-3.98, 4.97, 36.19], [1.6, 4.57, 36.17], [-1.24, 3.88, 35.34], [0.91, 1.75, 35.33], [-0.08, 6.74, 34.66], [-2.23, 8.87, 34.65], [-3.39, 5.57, 33.82], [1.01, 3.98, 33.8], [-5.4, 6.56, 33.45], [-2.41, 3.56, 33.45], [-1.83, 7.14, 33.09], [-1.42, 1.55, 33.08], [-0.74, 4.38, 32.24], [1.42, 2.24, 32.25], [0.41, 7.24, 31.56], [-1.73, 9.37, 31.56], [-2.42, 6.55, 30.74], [-0.82, 2.11, 30.71], [-3.38, 8.55, 30.33], [-0.44, 5.56, 30.38], [-3.99, 4.97, 30.0], [1.55, 4.55, 30.07], [-1.36, 3.87, 29.23], [0.95, 1.68, 29.16], [-0.13, 6.71, 28.47], [-2.12, 8.83, 28.47], [-3.42, 5.48, 27.6], [1.07, 3.96, 27.75], [-5.39, 6.62, 27.34], [-2.36, 3.46, 27.35], [-1.88, 6.95, 26.94], [-1.42, 1.55, 27.15], [-0.81, 4.67, 26.42], [1.97, 2.24, 26.6], [-8.98, 9.15, 43.55], [-11.79, 11.96, 43.54], [-8.34, 12.59, 43.06], [-6.91, 8.04, 42.96], [-9.24, 14.56, 42.66], [-6.38, 11.7, 42.66], [-9.9, 11.04, 42.51], [-4.5, 10.45, 42.52], [-7.11, 9.92, 41.46], [-5.03, 7.84, 41.46], [-6.08, 12.65, 40.78], [-8.28, 14.87, 40.78], [-9.37, 11.57, 40.06], [-5.0, 9.95, 40.01], [-11.37, 12.55, 39.64], [-8.39, 9.57, 39.65], [-7.82, 13.12, 39.25], [-7.4, 7.56, 39.31], [-6.72, 10.36, 38.42], [-4.57, 8.23, 38.43], [-5.58, 13.22, 37.75], [-7.72, 15.36, 37.74], [-8.41, 12.53, 36.91], [-6.82, 8.14, 36.89], [-9.39, 14.54, 36.54], [-6.4, 11.54, 36.54], [-9.97, 10.96, 36.19], [-4.39, 10.56, 36.17], [-7.23, 9.87, 35.34], [-5.08, 7.74, 35.33], [-6.07, 12.72, 34.66], [-8.22, 14.86, 34.65], [-9.38, 11.56, 33.82], [-4.98, 9.96, 33.8], [-11.39, 12.54, 33.45], [-8.4, 9.55, 33.45], [-7.81, 13.12, 33.09], [-7.41, 7.54, 33.08], [-6.72, 10.36, 32.24], [-4.57, 8.23, 32.25], [-5.58, 13.22, 31.56], [-7.72, 15.36, 31.56], [-8.36, 12.56, 30.6], [-6.81, 8.16, 30.68], [-9.39, 14.55, 30.4], [-6.35, 11.57, 30.35], [-10.01, 10.99, 29.95], [-4.36, 10.55, 29.93], [-7.14, 9.94, 29.03], [-5.06, 7.56, 29.25], [-5.91, 12.87, 28.56], [-8.12, 15.04, 28.61], [-9.52, 11.45, 27.44], [-4.92, 10.13, 27.54], [0.57, 0.69, 27.13], [-8.27, 9.61, 27.18], [-7.98, 13.17, 27.23], [-7.3, 7.64, 27.08], [-6.73, 11.18, 26.38], [-4.03, 8.15, 26.5]], "relaxed_positions_A": [[1.99, 2.0, 6.85], [-0.25, 2.0, 6.98], [0.24, 5.99, 6.97], [-0.0, 7.98, 8.44], [-0.0, 3.99, 8.44], [1.99, 3.98, 9.87], [-2.0, 4.0, 9.87], [2.0, 2.0, 11.28], [2.0, 5.99, 11.28], [0.0, 2.0, 12.69], [0.0, 5.99, 12.69], [-3.99, 3.99, 14.1], [0.0, 3.99, 14.1], [2.0, 3.99, 15.51], [-2.0, 3.99, 15.51], [-2.0, 5.99, 16.93], [-2.0, 2.0, 16.93], [0.0, 2.0, 18.34], [0.0, 5.99, 18.34], [-3.97, 3.99, 19.76], [0.05, 3.99, 19.76], [2.02, 3.95, 21.23], [-1.96, 4.03, 21.16], [-2.0, 6.03, 22.59], [-1.93, 2.01, 22.55], [-0.0, 1.91, 24.06], [0.05, 6.37, 23.96], [-0.23, 4.15, 24.66], [-2.0, 5.99, 6.85], [-4.24, 5.99, 6.98], [-3.75, 9.98, 6.97], [-4.0, 11.97, 8.44], [-4.0, 7.98, 8.44], [-2.0, 7.97, 9.87], [-5.99, 7.99, 9.87], [-2.0, 5.99, 11.28], [-2.0, 9.98, 11.28], [-3.99, 5.99, 12.69], [-3.99, 9.98, 12.69], [-7.98, 7.98, 14.1], [-3.99, 7.98, 14.1], [-2.0, 7.98, 15.51], [-5.99, 7.98, 15.51], [-5.99, 9.98, 16.93], [-5.99, 5.99, 16.93], [-3.99, 5.99, 18.34], [-3.99, 9.98, 18.34], [-4.03, 11.97, 19.73], [-3.97, 7.98, 19.71], [-2.01, 7.98, 21.13], [-5.97, 7.94, 21.06], [-5.99, 9.92, 22.43], [-2.04, 9.98, 22.52], [-4.06, 5.83, 24.05], [-4.06, 10.27, 23.87], [-4.18, 8.09, 24.57], [-5.99, 9.99, 6.85], [-8.23, 9.98, 6.98], [-7.75, 13.97, 6.97], [3.99, 3.99, 8.44], [-7.99, 11.98, 8.44], [-5.99, 11.96, 9.87], [-9.98, 11.99, 9.87], [-5.99, 9.98, 11.28], [-5.99, 13.97, 11.28], [-7.98, 9.98, 12.69], [-7.98, 13.97, 12.69], [-11.97, 11.97, 14.1], [-7.98, 11.97, 14.1], [-5.99, 11.97, 15.51], [-9.98, 11.97, 15.51], [-9.98, 13.97, 16.93], [-5.99, 13.97, 16.93], [-7.98, 9.98, 18.34], [-7.98, 13.97, 18.34], [-0.0, 0.0, 19.77], [-8.04, 11.98, 19.72], [-6.04, 11.96, 21.09], [-9.98, 12.0, 21.2], [-9.92, 13.95, 22.73], [-9.95, 9.97, 22.51], [-8.0, 9.57, 23.88], [-7.82, 13.93, 24.14], [-7.25, 11.65, 24.58], [-2.99, 3.16, 43.57], [-5.8, 5.97, 43.56], [-2.35, 6.61, 43.08], [-0.92, 2.05, 42.98], [-3.25, 8.57, 42.68], [-0.39, 5.71, 42.68], [-3.9, 5.05, 42.53], [1.49, 4.46, 42.54], [-1.12, 3.94, 41.48], [0.96, 1.86, 41.48], [-0.08, 6.67, 40.8], [-2.29, 8.88, 40.8], [-3.38, 5.58, 40.08], [0.99, 3.96, 40.03], [-5.38, 6.57, 39.67], [-2.4, 3.58, 39.67], [-1.83, 7.13, 39.27], [-1.4, 1.57, 39.33], [-0.73, 4.38, 38.44], [1.42, 2.24, 38.45], [0.41, 7.24, 37.77], [-1.73, 9.37, 37.76], [-2.42, 6.54, 36.93], [-0.83, 2.15, 36.91], [-3.4, 8.55, 36.56], [-0.41, 5.56, 36.56], [-3.98, 4.97, 36.21], [1.6, 4.57, 36.19], [-1.24, 3.88, 35.36], [0.91, 1.75, 35.35], [-0.08, 6.74, 34.68], [-2.23, 8.87, 34.67], [-3.39, 5.57, 33.84], [1.01, 3.98, 33.82], [-5.4, 6.56, 33.47], [-2.4, 3.56, 33.47], [-1.82, 7.14, 33.11], [-1.42, 1.55, 33.1], [-0.73, 4.38, 32.26], [1.42, 2.24, 32.27], [0.41, 7.24, 31.59], [-1.73, 9.37, 31.58], [-2.42, 6.55, 30.74], [-0.82, 2.11, 30.73], [-3.38, 8.55, 30.35], [-0.43, 5.56, 30.4], [-3.99, 4.96, 30.02], [1.55, 4.55, 30.1], [-1.37, 3.88, 29.24], [0.96, 1.67, 29.18], [-0.12, 6.71, 28.49], [-2.13, 8.85, 28.49], [-3.43, 5.48, 27.6], [1.07, 3.96, 27.77], [-5.39, 6.62, 27.36], [-2.35, 3.46, 27.36], [-1.88, 6.95, 26.96], [-1.41, 1.56, 27.18], [-0.8, 4.66, 26.43], [1.97, 2.23, 26.61], [-8.98, 9.15, 43.57], [-11.79, 11.96, 43.56], [-8.34, 12.59, 43.08], [-6.91, 8.04, 42.98], [-9.24, 14.56, 42.68], [-6.38, 11.7, 42.68], [-9.89, 11.04, 42.53], [-4.5, 10.45, 42.54], [-7.11, 9.92, 41.48], [-5.03, 7.84, 41.48], [-6.07, 12.65, 40.8], [-8.28, 14.87, 40.8], [-9.37, 11.57, 40.08], [-5.0, 9.95, 40.03], [-11.36, 12.55, 39.67], [-8.38, 9.57, 39.67], [-7.82, 13.12, 39.27], [-7.39, 7.56, 39.33], [-6.72, 10.36, 38.44], [-4.57, 8.23, 38.45], [-5.57, 13.22, 37.77], [-7.72, 15.36, 37.76], [-8.4, 12.53, 36.93], [-6.81, 8.14, 36.91], [-9.39, 14.54, 36.56], [-6.39, 11.54, 36.56], [-9.97, 10.96, 36.21], [-4.38, 10.56, 36.19], [-7.22, 9.87, 35.36], [-5.07, 7.74, 35.35], [-6.07, 12.72, 34.68], [-8.22, 14.86, 34.67], [-9.37, 11.56, 33.84], [-4.98, 9.96, 33.82], [-11.38, 12.54, 33.47], [-8.39, 9.55, 33.47], [-7.81, 13.13, 33.11], [-7.41, 7.54, 33.1], [-6.72, 10.36, 32.26], [-4.57, 8.23, 32.27], [-5.57, 13.22, 31.59], [-7.72, 15.36, 31.58], [-8.36, 12.56, 30.6], [-6.81, 8.16, 30.71], [-9.39, 14.55, 30.42], [-6.36, 11.57, 30.37], [-10.0, 10.98, 29.95], [-4.37, 10.55, 29.96], [-7.17, 9.96, 29.06], [-5.05, 7.58, 29.25], [-5.9, 12.85, 28.57], [-8.13, 15.04, 28.63], [-9.53, 11.44, 27.44], [-4.93, 10.13, 27.57], [0.57, 0.69, 27.14], [-8.27, 9.61, 27.19], [-7.98, 13.16, 27.25], [-7.3, 7.64, 27.1], [-6.73, 11.17, 26.39], [-4.05, 8.17, 26.5]], "largest_force_eV_per_A": 0.034}, "notes_on_the_results": {"warnings": ["ZnSe's bare levels, and so the dipole, are those of its partly filled plane, and may be far from a real surface's. So may the line-up, where the crystals hardly bond.", "Alone, the slab of ZnSe has rearranged, moving an atom of Zn by 1.2 Å. Its bare levels are that slab's, and the work is measured against it."]}, "run_times": ["structure search with the learned potential PET-MAD and D3 (204 atoms): 391 s on 16 vCPUs (AMD EPYC).", "r²SCAN+rVV10 potentials and edges of a bulk crystal in our DFT code, 2 runs (2 to 20 atoms): 5 to 8 s each on 16 vCPUs (AMD EPYC, Intel Xeon).", "HSE06 band edges of a bulk crystal in our DFT code (2 atoms): 6 s on 16 vCPUs (AMD EPYC).", "HSE06 band edges of a bulk crystal in our DFT code (20 atoms): 29 s on 60 vCPUs (AMD EPYC).", "r²SCAN+rVV10 relaxation of a slab in our DFT code, 5 runs (84 to 204 atoms): 131 to 4,218 s each on 16 vCPUs (Intel Xeon).", "r²SCAN+rVV10 single point of a slab in our DFT code, 5 runs (84 to 204 atoms): 87 to 543 s each on 16 vCPUs (Intel Xeon)."]}